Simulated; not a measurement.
{"property": "how strain changes a point defect's energies", "host": "4H-SiC", "formula": "SiC", "defect": "W on a site of Si", "symbol": "W_Si", "method": "Plane-wave PAW DFT, in a supercell of 400 sites with one k-point at Γ, Gaussian smearing of 0.01 eV and no symmetry, at 0 K and without vibrations, dispersion or spin–orbit coupling. Each charge starts from its own lowest site, structure and spin, which a search of many sites, rebonded shapes and random moves had found in r²SCAN and HSE06, without strain. HSE06 relaxed the atoms to 0.005 eV/Å without strain, and to 0.01 at each strain of the series. DD-r²SCAN and r²SCAN each moved the atoms again, without strain. Each method has its own lattice and elastic constants, and its cutoff's middle is 390 eV in HSE06, 450 eV in DD-r²SCAN and 450 eV in r²SCAN. DD-r²SCAN is a dielectric-dependent global hybrid on r²SCAN, whose 15.1% of exact exchange is the inverse of r²SCAN's optical permittivity. G₀W₀ gives only the slope of the host's gap, on r²SCAN's orbitals and lattice and among 6×6×2 k-points. Each relaxed cell was searched for lower electronic states, with an open shell's net spin held. A strained one starts from the unstrained structure and magnetic order, so another form may come lower under strain. Dipoles come from the stress less the perfect supercell's, averaged over the defect's own symmetry. Charged formation energies have Kumagai and Oba's correction, with r²SCAN's static permittivity and its slope in the strain. Their dipoles take the band edge's own slope, in place of the program's estimated offset.", "known_error": "Against measurements, and as a share of their mean size, HSE06 missed the volumes of 12 dopants in Si, Ge, GaAs and diamond by 20% on average, the pressure shifts of 16 levels in Si, Ge, GaAs and InP by 19%, and the traceless dipoles of 6 defects in Si and diamond by 26%, with every clear sign right. Most of those levels' shifts are largely the band's own. No other host was checked, and so no oxide or nitride.", "definitions": "Strain and stress are positive in tension. The conventional cell's a lies along x and its b in the plane of x and y, and tensors are listed as xx, yy, zz, yz, xz and xy. The elastic dipole is minus the formation energy's slope in the strain, with the atoms' chemical potentials fixed. The relaxation volume is that energy's slope in the pressure, where 1 Å³ is 6.24 meV/GPa. It's the crystal's change of volume at a fixed number of sites. An atom's listed neighbours are only its nearest, and may leave out bonds that are over about a tenth longer. A charged defect's values depend on where its electrons go, and have the Fermi level tied to the valence band's top unless they name the conduction band. Where a strain splits either edge, dipoles and slopes take its mean, while the series takes the highest valence state and the lowest conduction one. Under biaxial strain the crystal is a film on the named plane with a free face, and under uniaxial stress a bar along the named direction with free sides, both by linear elasticity. Slopes are for the printed orientation under each equivalent plane or direction. The series takes at each sign the one that lowers the energy most, as if the defect could turn. Each charge is oriented and turned by itself, so the difference of two charges' printed slopes needn't be a level's. The values hold only for the printed form and its copies under the host's symmetry. Any form on an unlike site or along an unlike bond (basal instead of along c, or the reverse) wasn't strained, though it can lie close in energy and have slopes of the other sign.", "notes": ["By the search it can also take the charge -1, at which it wasn't strained."], "host_crystal": {"space_group": "P6_3mc", "a_b_c_Å": {"HSE06": [3.073, 3.073, 10.056], "DD-r²SCAN": [3.069, 3.069, 10.048], "r²SCAN": [3.078, 3.078, 10.077]}, "volume_per_atom_Å3": {"HSE06": 10.28, "DD-r²SCAN": 10.25, "r²SCAN": 10.33}, "bulk_modulus_GPa": {"HSE06": 233, "DD-r²SCAN": 235, "r²SCAN": 227}, "elastic_constants_in_HSE06_GPa": {"C11": 528, "C12": 115, "C13": 58, "C33": 577, "C44": 171, "C66": 207}, "band_gap_eV": {"HSE06": 3.15, "DD-r²SCAN": 3.51, "r²SCAN": 2.61}, "gap_under_pressure_meV_per_GPa": {"HSE06": 2.4, "DD-r²SCAN": 3.0, "r²SCAN": 2.2, "G₀W₀": 4.4}, "dipole_to_add_per_unit_charge_for_the_conduction_band_in_HSE06_eV": [-2.6, -2.6, 6.7, 0.0, 0.0, 0.0]}, "states": [{"charge": 2, "net_spin_μB": 0, "structure_in_HSE06": {"point_group_within_0.1_Å": "3m", "in_words": "One W has 4 C at 1.95 to 1.96 Å, and lies on a site of Si, which in the perfect crystal has 4 neighbours at a mean 1.88 Å.", "nearest_atoms_Å": ["W 0.00 0.00 0.00", "C 0.00 1.86 -0.58", "C 1.61 -0.93 -0.58", "C -1.61 -0.93 -0.58", "C 0.00 0.00 1.96"]}, "Bader_charges_and_volumes_in_HSE06": "W +2.04 e and 11.8 Å³; the perfect host's C -2.87 e and 16.3 Å³; the perfect host's Si +2.87 e and 4.3 Å³", "elastic_dipole_eV": {"HSE06": [12.5, 12.5, -1.4, 0.0, 0.0, 0.0], "DD-r²SCAN": [12.7, 12.7, -1.2, 0.0, 0.0, 0.0], "r²SCAN": [12.8, 12.8, -1.1, 0.0, 0.0, 0.0]}, "relaxation_volume_Å3": {"HSE06": 5.4, "DD-r²SCAN": 5.5, "r²SCAN": 5.7}, "relaxation_volume_with_the_Fermi_level_at_the_conduction_band_Å3": {"HSE06": 6.1, "DD-r²SCAN": 6.4, "r²SCAN": 6.5}, "slopes_of_the_formation_energy": {"meV_per_%_of_biaxial_strain": {"(0 0 1)": {"HSE06": -253, "DD-r²SCAN": -256, "r²SCAN": -258}}, "meV_per_%_of_strain_under_uniaxial_stress": {"[1 0 0], [1 1 0], [0 1 0]": {"HSE06": -100, "DD-r²SCAN": -102, "r²SCAN": -103}}}}, {"charge": 1, "net_spin_μB": 1, "structure_in_HSE06": {"point_group_within_0.04_Å": "m", "in_words": "One W has 4 C at 1.98 to 2.01 Å, and lies on a site of Si, which in the perfect crystal has 4 neighbours at a mean 1.88 Å. The largest moments, in μB, are 0.68 on W.", "nearest_atoms_Å": ["W 0.00 0.00 0.00", "C 0.00 1.90 -0.55", "C 1.63 -0.98 -0.59", "C -1.63 -0.98 -0.59", "C 0.00 0.01 2.01"]}, "Bader_charges_and_volumes_in_HSE06": "W +1.86 e and 12.5 Å³", "elastic_dipole_eV": {"HSE06": [10.9, 13.9, 3.0, 1.6, 0.0, 0.0], "DD-r²SCAN": [11.2, 14.1, 3.2, 1.5, 0.0, 0.0], "r²SCAN": [11.1, 13.8, 3.2, 1.5, 0.0, 0.0]}, "relaxation_volume_Å3": {"HSE06": 6.4, "DD-r²SCAN": 6.5, "r²SCAN": 6.6}, "relaxation_volume_with_the_Fermi_level_at_the_conduction_band_Å3": {"HSE06": 6.7, "DD-r²SCAN": 6.9, "r²SCAN": 6.9}, "slopes_of_the_formation_energy": {"meV_per_%_of_biaxial_strain": {"(0 0 1)": {"HSE06": -242, "DD-r²SCAN": -247, "r²SCAN": -243}}, "meV_per_%_of_strain_under_uniaxial_stress": {"[1 0 0]": {"HSE06": -78, "DD-r²SCAN": -81, "r²SCAN": -81}, "[1 1 0], [0 1 0]": {"HSE06": -104, "DD-r²SCAN": -107, "r²SCAN": -106}}}}, {"charge": 0, "net_spin_μB": 2, "structure_in_HSE06": {"point_group_within_0.04_Å": "3m", "in_words": "One W has 4 C at 2.02 to 2.07 Å, and lies on a site of Si, which in the perfect crystal has 4 neighbours at a mean 1.88 Å. The largest moments, in μB, are 1.36 on W.", "nearest_atoms_Å": ["W 0.00 0.00 0.00", "C 0.00 -1.95 -0.55", "C -1.69 0.97 -0.55", "C 1.69 0.97 -0.55", "C 0.00 0.00 2.07"]}, "Bader_charges_and_volumes_in_HSE06": "W +1.64 e and 13.3 Å³", "elastic_dipole_eV": {"HSE06": [13.2, 13.2, 7.5, 0.0, 0.0, 0.0], "DD-r²SCAN": [13.4, 13.4, 8.1, 0.0, 0.0, 0.0], "r²SCAN": [12.9, 12.9, 7.8, 0.0, 0.0, 0.0]}, "relaxation_volume_Å3": {"HSE06": 7.8, "DD-r²SCAN": 7.9, "r²SCAN": 7.9}, "slopes_of_the_formation_energy": {"meV_per_%_of_biaxial_strain": {"(0 0 1)": {"HSE06": -249, "DD-r²SCAN": -254, "r²SCAN": -244}}, "meV_per_%_of_strain_under_uniaxial_stress": {"[1 0 0], [1 1 0], [0 1 0]": {"HSE06": -98, "DD-r²SCAN": -101, "r²SCAN": -98}}}}], "levels": [{"transition": "(+2/+1)", "above_the_valence_band_eV": {"HSE06": 1.02, "DD-r²SCAN": 1.12, "r²SCAN": 0.74}, "growth_of_its_distance_from_the_valence_band_meV_per_GPa": {"HSE06": 6, "DD-r²SCAN": 6, "r²SCAN": 5}, "growth_of_its_distance_from_the_conduction_band_meV_per_GPa": {"HSE06": -4, "DD-r²SCAN": -3, "r²SCAN": -3}}, {"transition": "(+1/0)", "above_the_valence_band_eV": {"HSE06": 1.68, "DD-r²SCAN": 1.75, "r²SCAN": 1.31}, "growth_of_its_distance_from_the_valence_band_meV_per_GPa": {"HSE06": 9, "DD-r²SCAN": 9, "r²SCAN": 8}, "growth_of_its_distance_from_the_conduction_band_meV_per_GPa": {"HSE06": -6, "DD-r²SCAN": -6, "r²SCAN": -6}}], "agreement_of_the_methods": "Each of the defect's volumes and slopes has 3 methods. Of the 15 that aren't close to zero, they agree on every sign, and their range is a median 4% of the largest size. They agree on the order of the charges' volumes.", "series_in_HSE06": {"hydrostatic_pressure": {"volume_change_%": [-1.5, 0.0, 1.5], "pressure_GPa": [3.6, 0.0, -3.38], "band_gap_eV": [3.154, 3.146, 3.137], "charge_+2": {"change_in_formation_energy_meV": [120, 0, -116], "the_same_at_the_conduction_band_meV": [136, 0, -133], "mean_distance_from_W_to_its_4_nearest_C_Å": [1.945, 1.95, 1.956]}, "charge_+1": {"change_in_formation_energy_meV": [141, 0, -136], "the_same_at_the_conduction_band_meV": [149, 0, -145], "mean_distance_from_W_to_its_4_nearest_C_Å": [1.984, 1.991, 1.997]}, "charge_0": {"change_in_formation_energy_meV": [171, 0, -166], "mean_distance_from_W_to_its_4_nearest_C_Å": [2.028, 2.035, 2.042]}, "(+2/+1)_above_the_valence_band_eV": [1.038, 1.017, 0.997], "(+1/0)_above_the_valence_band_eV": [1.709, 1.679, 1.649]}, "biaxial_strain_on_(0 0 1)": {"strain_%": [-2.0, -1.0, 0.0, 1.0, 2.0], "stress_GPa": [-13.71, -6.58, 0.0, 6.06, 11.62], "volume_change_per_unit_strain": 1.8, "band_gap_eV": [2.986, 3.073, 3.146, 3.145, 3.042], "rise_of_the_valence_top_beyond_its_mean_slope_meV": [14, 3, 0, 62, 158], "charge_+2": {"change_in_formation_energy_meV": [524, 258, 0, -132, -198], "the_same_at_the_conduction_band_meV": [204, 113, 0, -134, -406], "mean_distance_from_W_to_its_4_nearest_C_Å": [1.935, 1.942, 1.95, 1.959, 1.967]}, "charge_+1": {"change_in_formation_energy_meV": [491, 244, 0, -180, -327], "the_same_at_the_conduction_band_meV": [331, 171, 0, -181, -431], "mean_distance_from_W_to_its_4_nearest_C_Å": [1.973, 1.982, 1.991, 2.0, 2.01]}, "charge_0": {"change_in_formation_energy_meV": [496, 249, 0, -248, -492], "mean_distance_from_W_to_its_4_nearest_C_Å": [2.014, 2.025, 2.035, 2.046, 2.056]}, "(+2/+1)_above_the_valence_band_eV": [0.984, 1.003, 1.017, 0.969, 0.889], "(+1/0)_above_the_valence_band_eV": [1.684, 1.684, 1.679, 1.612, 1.514]}, "uniaxial_stress_along_[1 0 0]_unless_another_is_named": {"strain_%": [-1.0, 0.0, 1.0], "stress_GPa": [-5.12, 0.0, 4.87], "volume_change_per_unit_strain": 0.71, "band_gap_eV": [3.04, 3.146, 3.068], "rise_of_the_valence_top_beyond_its_mean_slope_meV": [55, 0, 50], "charge_+2": {"change_in_formation_energy_meV": [206, 0, -6], "the_same_at_the_conduction_band_meV": [-6, 0, -161], "mean_distance_from_W_to_its_4_nearest_C_Å": [1.947, 1.95, 1.954]}, "charge_+1": {"direction": ["[1 0 0]", null, "[1 1 0]"], "change_in_formation_energy_meV": [128, 0, -63], "the_same_at_the_conduction_band_meV": [23, 0, -141], "mean_distance_from_W_to_its_4_nearest_C_Å": [1.987, 1.991, 1.995]}, "charge_0": {"change_in_formation_energy_meV": [96, 0, -101], "mean_distance_from_W_to_its_4_nearest_C_Å": [2.031, 2.035, 2.039]}, "(+2/+1)_above_the_valence_band_eV": [0.94, 1.017, 0.96], "(+1/0)_above_the_valence_band_eV": [1.646, 1.679, 1.641]}}, "run_times": ["HSE06 relaxation and search for lower states of the perfect supercell, in the DFT code (400 atoms): 36 s on one H200.", "HSE06 relaxation and search for lower states, in the DFT code, 3 runs (400 atoms): 35 to 99 s each on one H200.", "HSE06 relaxations and searches for lower states under strain of the perfect supercell, in the DFT code, 3 runs (400 atoms): 63 to 113 s each on one H200.", "HSE06 relaxations and searches for lower states under strain, in the DFT code, 3 runs (400 atoms): 206 to 477 s each on one H200.", "HSE06 relaxations and searches for lower states under strain of the perfect supercell, in the DFT code (400 atoms): 61 s on one H100.", "DD-r²SCAN relaxation and search for lower states of the perfect supercell, in the DFT code (400 atoms): 45 s on one H100.", "DD-r²SCAN relaxation and search for lower states, in the DFT code, 3 runs (400 atoms): 45 to 80 s each on one H200.", "r²SCAN relaxation and search for lower states of the perfect supercell, in the DFT code (400 atoms): 122 s on 16 vCPUs (AMD EPYC).", "r²SCAN relaxation and search for lower states, in the DFT code, 3 runs (400 atoms): 168 to 391 s each on 16 vCPUs (AMD EPYC)."]}